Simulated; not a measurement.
{"property": "local vibrational modes of a defect", "host": "Hf₀.₅Zr₀.₅O₂ in hafnia's polar orthorhombic form, with Hf and Zr in alternate (001) planes", "formula": "HfZrO4", "defect": "C on a site of O paired with Sr on a site of Hf", "symbol": "C_O–Sr_Hf", "charge": "-2", "space_group_of_the_host": "Pc", "series": ["Local modes of C on a site of O paired with another defect, in Hf₀.₅Zr₀.₅O₂ in hafnia's polar orthorhombic form, with Hf and Zr in alternate (001) planes", "Local modes of C_O–Sr_Hf in Hf₀.₅Zr₀.₅O₂ in hafnia's polar orthorhombic form, with Hf and Zr in alternate (001) planes, by charge", "Local modes of C_O–Sr_Hf(-2) across hosts"], "method": "Every value is calculated by DFT, and not measured, in the plane-wave PAW program VASP 6.6.1, and is in the meta-GGA r²SCAN unless it's under another method's name. The cell has 96 sites, on the lattice of r²SCAN in our DFT code, with one mean-value k-point, a cutoff of 500 eV and the PAW files C_GW_new, Hf_sv_GW, O_GW_new, Sr_sv_GW and Zr_sv_GW. Its charge has a uniform background, and its forces no correction for that. Each run began with a rough one in PBEsol, from neutral atoms, whose mismatch in charge can set off a BRMIX warning there. The form and spin that it starts from were the lowest at this charge in HSE06, in a search of many sites, shapes and spins in our DFT code, on an earlier build, in which this charge is stable for some Fermi levels. That leaves out states whose carrier spreads into the host's bands. Such a search misses a lower form in about 4% of cases. r²SCAN relaxed that start, and moved the light atom (C#1) by ±0.02 Å along three axes. The other force constants began as the perfect supercell's in r²SCAN, with guessed springs for new bonds. Those that a local mode needs were then calculated, by further moves along it, until at least 95% of it lay along calculated moves. That analysis is by our own code. To compare methods, the screened hybrid HSE06 and the GGAs PBEsol and RPBE were each set to relax the defect in that cell, and to move it there along the highest of those modes, up to three (only the highest of a degenerate set), allowing for a small change in their shape. All keep that one lattice. Each method's own would change its values. There is no dispersion term, spin–orbit coupling, temperature or zero-point expansion of the lattice.", "lab_check": "For modes of heavier atoms, r²SCAN passed a check against 45 measured lines in semiconductors, with none in an oxide. It found no mode for one. Its harmonic values of the rest were 2.0% off on average and 9% at worst, and its changes between defects in one host were 8% off, with the right sign in 269 of the 270 that were over 3%. HSE06 was about 2% off, and PBEsol and RPBE 3 to 4% too low. Over both H and heavier atoms, 45 isotope shifts were 4.6% off. Most of the measured lines were read in abstracts, reviews and tables, and no mode in a gap of the host's bands was among them.", "known_error": "In 95 defects in oxides, nitrides and other crystals with wide gaps, a cell of about twice this size changed local modes by 0.5% on average and 2.6% at most, but for one that relaxed otherwise. A 2×2×2 k-mesh changed those of about 120 defects by 0.2% on average and 3% at most. Harder PAW files at 950 eV changed 115 defects' modes by 0.5% on average and 7% at most. Moving every atom changed three defects' by at most 0.2%. A mode near a band's edge can count as local in one cell and not in another, and one can be missed if it's weakly localised, above all in a gap, or if it lies mostly on a displaced neighbour. Under 1,000 cm⁻¹ HSE06's values, which come from its forces, are now and then rough. ", "definitions": "A local mode here lies outside the perfect crystal's phonon bands (over 1% above their top, or in a gap and 2.5% clear of them), and has at least 30% of its kinetic energy on the light atoms and their neighbours. The defect's other atoms may have modes of their own, which are given apart, and only where they were calculated and lie over 2% above the bands. The point group is that of the atoms within about 3 Å of the defect, to 0.05 Å. Modes that it makes degenerate are given as one, at their mean, since the cell's shape and its k-points can split them, and can lower the point group too. Wavenumbers are harmonic unless they're called anharmonic, and are for each element's commonest isotope. Whether a mode shows in infrared absorption or Raman scattering isn't calculated. A light atom's force constants and own wavenumbers are with every other atom held, along its three principal axes, and aren't lines of a spectrum. Its quartiles are those of the wavenumbers among which its kinetic energy along that axis is shared once all atoms move. Inside the host's bands these are rough, since they rest mostly on the perfect crystal's force constants, and are no sharp lines. A small v is a vacancy.", "structure_in_r²SCAN": {"shape": "One C lies 0.76 Å from a 4-fold site of O, with 1 O at 1.56 Å, 2 Zr at 2.10 to 2.32 Å, 1 Hf at 2.11 Å and 1 Sr at 2.54 Å. One Sr lies on a 7-fold site of Hf, with 7 O at 2.31 to 2.87 Å and 1 C at 2.54 Å. Those two atoms are 2.54 Å apart.", "point_group": "C1", "atoms_Å": {"C#1": "0.000 0.000 0.000", "O#2": "-0.535 -1.405 0.434", "Zr#3": "1.514 -0.774 1.228", "Hf#4": "-1.126 -0.694 -1.642", "Zr#5": "-1.363 1.567 1.039", "Sr#6": "1.442 1.623 -1.312"}, "largest_force_left_eV/Å": 0.005}, "electrons_in_r²SCAN": {"net_spin_μB": 0, "least_gap_within_one_spin_at_the_k_point_eV": 2.5, "energies_of_other_net_spins_above_it_unrelaxed_eV": {"2 μB": 2.23}}, "top_of_the_host's_phonon_bands_in_r²SCAN": "784 cm⁻¹, from the force constants of a perfect cell of 144 sites. Those lack the long-range field of the longest longitudinal optical waves, which may lie higher, or in a gap. Without that field a gap among the optical bands can also close, and a mode in it then isn't listed.", "local_modes": [{"r²SCAN_wavenumber_cm⁻¹": 880, "degeneracy": 1, "lies": "12% above the host's phonon bands", "motion": "C#1 moves to and fro between Zr#3 and Hf#4, lengthening one distance as it shortens the other: an asymmetric stretch.", "shares_of_its_kinetic_energy": {"C#1": 0.86}, "moves_for_a_longest_of_1": {"C#1": "-0.69 0.01 -0.73", "Zr#3": "0.04 -0.02 0.04"}, "changes_of_bonds_with_those_moves": {"C#1–Zr#3": 0.98, "C#1–Hf#4": -0.95}, "isotopes_in_r²SCAN": [{"change": "¹³C in place of ¹²C at C#1", "wavenumber_cm⁻¹": 851, "shift_cm⁻¹": -29.3}], "by_method_cm⁻¹": {"r²SCAN": 880, "HSE06": 887, "PBEsol": 855, "RPBE": 866}, "methods'_range_as_%_of_their_mean": 3.6}], "light_atoms_in_r²SCAN": [{"atom": "C#1", "neighbours_Å": {"O#2": 1.565, "Zr#3": 2.097, "Hf#4": 2.108, "Zr#5": 2.322, "Sr#6": 2.536}, "principal_axes": [{"axis": "-0.69 0.01 -0.73", "force_constant_eV/Å²": 31.1, "own_wavenumber_cm⁻¹": 839, "quartiles_cm⁻¹": [880, 880, 880]}, {"axis": "-0.01 1.00 0.02", "force_constant_eV/Å²": 14.8, "own_wavenumber_cm⁻¹": 579, "quartiles_cm⁻¹": [440, 570, 720]}, {"axis": "0.73 0.02 -0.69", "force_constant_eV/Å²": 11.1, "own_wavenumber_cm⁻¹": 502, "quartiles_cm⁻¹": [380, 500, 580]}]}], "bonds_by_method_Å": {"C#1–O#2": {"r²SCAN": 1.565, "HSE06": 1.552, "PBEsol": 1.537, "RPBE": 1.565}}, "host_crystal": {"primitive_cell_Å": ["0.0000 5.0511 0.0000", "-0.0077 0.0000 5.0781", "5.2654 0.0000 -0.0080"], "supercell_matrices": {"96 sites": [[0, 0, 2], [1, 2, 0], [-2, 0, 1]]}}, "run_times": ["r²SCAN relaxation, force constants and local modes, in VASP, in the small cell (96 atoms): 2,347 s on 16 vCPUs (AMD EPYC).", "HSE06 relaxation and displacements, in VASP, in the small cell (96 atoms): 7,171 s on 32 vCPUs (AMD EPYC).", "PBEsol relaxation and displacements, in VASP, in the small cell (96 atoms): 829 s on 16 vCPUs (Intel Xeon).", "RPBE relaxation and displacements, in VASP, in the small cell (96 atoms): 1,268 s on 16 vCPUs (Intel Xeon).", "r²SCAN single point at another spin, in VASP, in the small cell (96 atoms): 278 s on 16 vCPUs (Intel Xeon)."]}